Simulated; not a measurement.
{"reaction": "PtCl2(CO) + HBr → PtHBrCl2(CO)", "what": "Oxidative addition in the gas: the metal inserts into the Br–H bond of HBr.", "about": "One reaction of two uncharged molecules in the gas. The first is a precursor for atomic layer or chemical vapour deposition, a fragment of one or the product of its earlier exchanges, and the other a co-reactant, etchant, by-product or radical that it may meet. Such reactions run where doses overlap, and are only analogues of those on a surface. The reaction was listed by rule, so the same pair may react faster in another way, and its molecules may never have been made. Each is taken as a monomer, though some, such as BH3 and many of Al's, dimerise. Formulas show which atoms are joined, and no multiple bonds.", "method": {"program": "PySCF 2.15.1, in Gaussian basis sets with density fitting. Elements beyond Kr have scalar-relativistic core potentials, and lighter ones no relativity.", "search": "The learned potential OrbMol-v2 searched each molecule's shapes, conformers and spins. It sought the path from random guesses with the bonds half made, and by drawing the free molecules together, and followed each saddle down on both sides. Isomers of one complex are taken to interconvert freely.", "structures": "The lowest few forms of each molecule and the lowest path's saddles were relaxed in ωB97X-D3(BJ), in def2-TZVP with def2-SVP on C and H. So were that path's intermediates, and the reactants' complex and the deepest one where the potential binds them by over 34 kJ/mol, in one whole spin. That functional also gave the harmonic vibrations (by finite differences), the dipoles, the Mayer bond orders and the Hirshfeld charges, whose free atoms are spherical, spin-restricted Hartree–Fock ones.", "energies": "Single points on those structures in def2-TZVPD, with no counterpoise correction. ωB97M-V is the main method, and each molecule has the spin that is lowest in it. Open shells are unrestricted, and so is a singlet saddle, pair's complex or molecule with a partly filled d shell, where ωB97X-D3(BJ) finds that lower. Those states were tested for stability only in that functional, from which the others start. The d⁰ molecules of Cr, Ru and Os were tested too, unless a doubt says otherwise, but are taken as open shells only where all four functionals prefer that by 8 kJ/mol or more, since exact exchange favours it. Other singlet molecules are restricted and untested. r²SCAN has no exact exchange, and usually puts barriers too low. Spin–orbit coupling is left out, but for the levels of free O, OH and halogen atoms, which are from separate first-order PBE0 runs in our DFT code.", "CCSD(T)": "On restricted Hartree–Fock orbitals with a frozen core, in def2-TZVPP, plus MP2's change on going to def2-QZVPP. It isn't extrapolated to a complete basis. Transition metals' outer s and p shells, and the d shells of Ga to Br and In to I, are correlated in these valence bases with no counterpoise correction, which overbinds their saddles and complexes (by up to 26 kJ/mol, or 39%, in a few tests in MP2).", "thermal_terms": "Ideal gases at 1 bar, of rigid rotors with unscaled harmonic vibrations, each in one conformer. The entropy of modes under about 100 cm⁻¹ is damped by Grimme's formula. All the methods share these terms.", "rates": "Transition-state theory from the free reactants over each saddle, with Eckart's tunnelling. That is in series with their meeting, as hard spheres 5 Å across, and with the products' parting, by detailed balance with such a meeting (or for a single product, with its falling apart at kT/h). They're forward rates, in the limit of high pressure, with any complex in a steady state. An error of 10 kJ/mol changes one eightfold at 300 °C. The shared entropies' error can be tenfold too, and isn't in the spread."}, "known_errors": ["Against measurements on small molecules, ωB97M-V missed three of our five marks. Its reaction enthalpies are off by 7 kJ/mol on average (8%) in 27 cases with no transition metal, which passed, and by 20 (24%) in 14 with one, which missed. Its 16 rates of abstraction are off threefold on average, which passed. Its 12 other rates are off twentyfold, and their changes between like cases by 106%, which missed. The worst are its only two of transition metals: Ti(NMe2)4 with NH3 is ten million times too slow, for no known reason, and Fe(CO)4 with H2, which changes spin, 20,000 times too fast. Its 20 activation energies are off by 7 kJ/mol (42%), which missed. In that order CCSD(T), which lacks that Ti case, is off by 6%, 16%, elevenfold, eightfold and 21%. Four more cases have no calculated rate. Nearly all the rates are of silanes and germanes, and none is of Mo, W, Ru, Rh or Ir, nor of an exchange between centres, a silylation, an addition to an oxo or a transfer of O.", "In 47 random cases with a rate, most of them small, a separate search from other random starts gave one over ten times higher in 1 (2%), by 300,000 times, and over ten times lower in 2.", "DFT refines only the potential's lowest saddle for a stage, unless that fails. "], "molecules": {"PtCl2(CO)": {"spin": "singlet", "charges_e": ["Pt +0.41"], "dipole_D": 1.05, "symmetry_number": 2}, "HBr": {"spin": "singlet", "reacting_bonds": ["Br–H 1.42 Å, order 0.99"], "charges_e": ["Br -0.10"], "dipole_D": 0.95, "symmetry_number": 1}, "PtHBrCl2(CO)": {"spin": "singlet", "reacting_bonds": ["Pt–Br 2.42 Å, order 0.77", "Pt–H 1.51 Å, order 0.89"], "charges_e": ["Pt +0.47"], "dipole_D": 4.0, "symmetry_number": 1}}, "the_parted_bond_in_the_product": "Br–H 2.79 Å, order 0.06", "reaction_enthalpy_at_298_K_kJ_mol": {"ωB97M-V": -20.3, "PW6B95-D3(BJ)": -19.9, "PBE0-D3(BJ)": -27.4, "r²SCAN-D4": -39.0, "CCSD(T)": -29.8, "range": "19.1 kJ/mol, 70% of their mean size", "signs": "agree"}, "of_which_zero_point_kJ_mol": 7.6, "reaction_entropy_at_298_K_J_mol_K": -136.7, "ωB97M-V_reaction_free_energy_at_1_bar_kJ_mol": {"100 °C": 30.8, "200 °C": 44.6, "300 °C": 58.2, "400 °C": 71.6}, "paths": [{"whole_spin": "singlet", "tries": 216, "path": "The lowest found. A lower one may exist.", "stages": [{"saddle_between": "the reactants' complex and the product, by descents in DFT", "imaginary_mode_cm-1": "640i", "enthalpy_over_the_free_reactants_at_298_K_kJ_mol": {"ωB97M-V": -7.3, "PW6B95-D3(BJ)": -8.5, "PBE0-D3(BJ)": -14.9, "r²SCAN-D4": -23.2, "CCSD(T)": -16.4, "range": "15.9 kJ/mol, 113% of their mean size", "signs": "agree"}, "of_which_zero_point_kJ_mol": 1.6, "entropy_at_298_K_J_mol_K": -145.1, "parting": ["Br–H 2.00 Å, order 0.31"], "forming": ["Pt–Br 2.40 Å, order 0.74", "Pt–H 1.57 Å, order 0.70"], "other_bonds_between_the_two": ["C–Br 4.32 Å, order 0.13"], "charge_on_the_first_reactants_atoms_e": 0.01, "structure_Å": "Pt 0.00 0.00 0.00; C -1.84 -0.17 0.59; O -2.92 -0.22 0.88; Cl -0.28 -1.90 -1.25; Cl 0.25 1.78 1.42; Br 2.12 0.45 -1.04; H 0.18 0.90 -1.28"}], "lowest_complexes_found": [{"what": "the reactants' complex", "enthalpy_over_the_free_reactants_at_298_K_kJ_mol": {"ωB97M-V": -92.7, "PW6B95-D3(BJ)": -85.3, "PBE0-D3(BJ)": -88.3, "r²SCAN-D4": -81.5, "range": "11.2 kJ/mol, 13% of their mean size", "signs": "agree"}, "entropy_at_298_K_J_mol_K": -138.3, "parting": ["Br–H 1.44 Å, order 0.92"], "forming": ["Pt–Br 2.50 Å, order 0.46", "Pt–H 2.93 Å, order 0.00"], "charge_on_the_first_reactants_atoms_e": -0.26}]}], "rates": {"°C": [100, 200, 300, 400], "log10_rate_constant_cm3_per_molecule_and_s": {"ωB97M-V": [-13.0, -13.0, -13.0, -13.0], "PW6B95-D3(BJ)": [-12.8, -12.9, -12.9, -12.9], "PBE0-D3(BJ)": [-11.9, -12.2, -12.3, -12.4], "r²SCAN-D4": [-10.8, -11.3, -11.6, -11.7], "CCSD(T)": [-11.7, -12.0, -12.2, -12.3], "range": [2.2, 1.7, 1.4, 1.3]}, "ωB97M-V_log10_chance_per_collision": [-3.4, -3.5, -3.5, -3.5], "ωB97M-V_limited_at_300_°C_by": "a saddle", "ωB97M-V_tunnelling_factor_at_the_highest_saddle": [1.0, 1.0, 1.0, 1.0]}, "doubts": ["A single product has to lose its energy in collisions, so at a reactor's low pressure the rate can be far lower, or the product may fall apart in another way.", "Some of these results are doubtful; see the notes after them."], "notes_on_the_results": {"doubts": ["Its highest saddle lies below the free reactants in electronic energy, where transition-state theory overstates the rate. No barrier was sought on the way into the complex before it."]}, "run_times": ["search over shapes, conformers and spins, with the learned potential OrbMol-v2, 3 runs (2 to 7 atoms): 14 to 33 s each on 4 vCPUs (AMD EPYC).", "ωB97X-D3(BJ) relaxations and vibrations, and single points in four functionals, in PySCF, 2 runs (5 to 7 atoms): 673 to 4,082 s each on 16 vCPUs (AMD EPYC).", "ωB97X-D3(BJ) relaxations and vibrations, and single points in four functionals, in PySCF (2 atoms): 10 s on 4 vCPUs (AMD EPYC).", "search for a reaction's path, with the learned potential OrbMol-v2, 2 runs (7 atoms): 148 to 257 s each on 16 vCPUs (AMD EPYC).", "ωB97X-D3(BJ) saddle search and vibrations, and single points in four functionals, in PySCF (7 atoms): 1,308 s on 8 vCPUs (AMD EPYC).", "ωB97X-D3(BJ) relaxation of a complex, its vibrations, and single points in four functionals, in PySCF (7 atoms): 693 s on 8 vCPUs (AMD EPYC).", "CCSD(T) in a triple-zeta basis, and MP2 in that and a quadruple-zeta one, in PySCF, 2 runs (7 atoms): 1,081 to 1,184 s each on 16 vCPUs (AMD EPYC).", "CCSD(T) in a triple-zeta basis, and MP2 in that and a quadruple-zeta one, in PySCF (5 atoms): 563 s on 8 vCPUs (AMD EPYC).", "CCSD(T) in a triple-zeta basis, and MP2 in that and a quadruple-zeta one, in PySCF (2 atoms): 6 s on 4 vCPUs (AMD EPYC)."]}